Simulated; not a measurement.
{"material": "Pm-3m HfIr₃(110) on P-62m CaP(10-10)", "family": "metals on semiconductors and insulators", "design": {"substrate": "CaP", "film": "HfIr3", "fit": 1}, "method": "One abrupt interface between two stoichiometric slabs in vacuum, at 0 K, with the film strained to the substrate. Indices are on the axes of each space group's standard setting. Each crystal was relaxed beforehand in r²SCAN+rVV10 in VASP. The learned potential PET-MAD ranked its faces and endings, and with D3 chose the arrangement, and but for magnetic metals and some other magnets set the film's thinning and inner displacements and each slab's far face, which DFT holds as they are. r²SCAN+rVV10 in our DFT code (PAW, 480 eV, dipole correction) relaxed up to 6 Å on each side of the interface, and the same atoms of each slab alone, for up to three pairs of endings. The values are those of the pair with the highest work of separation less the cost of its two cuts, which is the potential's less what the bare slabs gain in DFT. Band edges are those of the unstrained bulk crystals in HSE06, plus any spin–orbit shift from r²SCAN in VASP, lined up by the atoms' potentials in each slab's middle, and followed to the interface along any field there.", "check_against_measurements": {"summary": "The barriers were compared with published measurements on 249 pairs, whatever face was measured and with a pair's two barriers related by its measured gap, and were 0.45 eV off for electrons and 0.53 for holes (root mean square), with the largest misses on wide gaps. Their differences between two substrates under one metal beat predicting none, though for electrons only narrowly without the gaps of over 5 eV, but those between two metals on one substrate didn't: they were 0.44 eV off against 0.38, though 70% of those measured at 0.2 eV or more had the right sign. The works were compared with those of 62 pairs, mostly from liquid drops on ceramics or glass and then raised by 28% (the median by which the solid metals' calculated surface energies exceed their liquids' measured surface tensions), and were 0.76 J/m² too high on average, most of all on nitrides, SiC and diamond, and their differences were worse than predicting none (1.04 against 0.54 J/m²). The dipole is unchecked. Where two metals' barriers were calculated to differ by 0.65 eV or more, the measured difference was typically a third of that, so a ranking of metals is the calculation's, and may not hold in real contacts. The 25 electron barriers that were calculated at 0.6 eV or less, with 1.5 eV or more for holes, were 0.5 eV too low on average. About a fifth of the library was added after this comparison: most of its magnets, ordered alloys and semimetals, every crystal of over 24 atoms, and those with Pr, Nd or a noble gas. Eleven electron barriers with those metals, seven of them Cr's, were then 0.77 eV off, or 0.43 without Cr on BN, which was 2.2 eV too low. Three more were stopped unfinished.", "properties": {"electron barrier": {"bar": "missed, with an error in a change of substrate of 0.63 eV, against a bar of 0.40 and 1.31 for predicting no change", "least_change_taken_as_resolved": "0.65 eV"}, "hole barrier": {"bar": "missed, with an error in a change of substrate of 0.80 eV, against a bar of 0.40 and 1.71 for predicting no change", "least_change_taken_as_resolved": "0.8 eV"}}, "failed": {"a barrier's change between two metals on one substrate": "an error of 0.44 eV, against a bar of 0.40 and 0.38 for predicting no change", "work of separation": "an error in a change of 1.04 J/m², against a bar of 0.45 and 0.54 for predicting no change"}}, "known_limit": "Against measurements of liquid metals on crystals with a gap, this method's works of separation did worse than predicting no change. They are those of ideal, clean faces, and can be many times the measured ones, above all on diamond, SiC and nitrides.", "warnings": ["Nothing tests how far the two crystals would react in time, or whether this interface could be grown. Other faces, endings or oxygen contents can give very different values."], "caution": "Some of these results are doubtful; see the notes after them.", "substrate": {"formula": "CaP", "space_group": "P-62m", "lattice_lengths_A": [7.626, 7.626, 5.704], "face": "(10-10)", "cells_in_the_ending": 1, "outer_planes_before_relaxing": "CaP₂, Ca at 0.3 Å, Ca₂P₂ at 2.4 Å", "on_the_relaxed_bare_face": "each element's outermost atom lies at a depth of 0.0 Å for Ca and 0.0 Å for P", "hse06_gap_eV": 1.03, "r2scan_rvv10_gap_without_spin_orbit_coupling_eV": 0.59, "spin_orbit_coupling_included": false, "bare_ionisation_energy_eV": 3.34, "bare_electron_affinity_eV": 2.32}, "film": {"formula": "HfIr3", "space_group": "Pm-3m", "lattice_lengths_A": [3.926, 3.926, 3.926], "face": "(110)", "cells_in_the_ending": 1, "outer_planes_before_relaxing": "Ir₂, HfIr at 1.4 Å, Ir₂ at 2.8 Å", "on_the_relaxed_bare_face": "each element's outermost atom lies at a depth of 0.0 Å for Ir and 1.3 Å for Hf", "note": "The lattice lengths are the unstrained crystal's, and the bare levels the strained film's.", "bare_work_function_eV": 4.7}, "fit": "2 cells of HfIr₃(110) on 1 of CaP(10-10), with [1-10] along [0001], in 43.5 Å² and 88 atoms; the film is strained by +2.7% and −2.9% in the plane and +0.6% along its normal", "values": {"electron_barrier_eV": 0.52, "hole_barrier_eV": 0.5, "work_of_separation_J_per_m2": 3.37, "shortest_distance_across_A": 2.3, "interface_dipole_eV": 1.86}, "standard_errors": {}, "definitions": {"electron_barrier_eV": "The substrate's conduction edge less the Fermi level.", "hole_barrier_eV": "The Fermi level less the substrate's valence edge.", "work_of_separation_J_per_m2": "The energy to part the interface into two relaxed slabs, with the film still strained.", "shortest_distance_across_A": "The shortest distance between an atom of the substrate and one of the film.", "interface_dipole_eV": "How far joining raises the film's levels against the substrate's, from where a common vacuum level puts them."}, "search": ["the learned potential PET-MAD, with D3's dispersion, relaxed 32 placings of 2 pairs of endings, and has a work of separation of 3.48 J/m² for this one", "CaP ends, before relaxing and in one cell of its face, in CaP₂, Ca at 0.3 Å, Ca₂P₂ at 2.4 Å", "HfIr₃ ends, before relaxing and in one cell of its face, in Ir₂, HfIr at 1.4 Å, Ir₂ at 2.8 Å"], "other_endings": ["in the same DFT with HfIr₃ ending in HfIr, Ir₂ at 1.4 Å, HfIr at 2.8 Å, which ranks 1.08 J/m² behind: electron barrier 0.21 eV, hole barrier 0.82 eV, dipole +1.61 eV and work of separation 2.32 J/m², with a bare work function of 4.13 eV for HfIr₃ and Ir–P nearest across (its joined cell's furthest atom, of P, moved 2.20 Å; less sure, for charge in r²SCAN's own bands, states deep in a bare slab's gap, a rearranged joined cell and the start of a reaction or of mixing)"], "bonding": "shortest distance across 2.30 Å (Ir–P, the film's atom first); contacts within 1.17 times their covalent radii and 0.7 Å of both atoms' shortest: Ir–P 9.2 per nm² at 2.30–2.35 Å, Ir–Ca 11.5 per nm² at 2.78–2.95 Å", "structure": {"cell_A": [[5.704, 0.0, 0.0], [0.0, 7.626, 0.0], [0.0, 0.0, 51.84]], "symbols": "Ca P P Ca Ca Ca P P Ca P P Ca Ca P P Ca Ca Ca P P Ca P P Ca Ca P P Ca Ca Ca P P Ca P P Ca Ca P P Ca Ca Ca P P Ca P P Ca Hf Ir Ir Ir Hf Ir Ir Ir Hf Ir Ir Ir Hf Ir Ir Ir Hf Ir Ir Ir Hf Ir Ir Ir Hf Ir Ir Ir Hf Ir Ir Ir Hf Ir Ir Ir Hf Ir Ir Ir", "substrate_atoms": 48, "positions_from_the_learned_potential_A": [[2.85, 5.47, 6.74], [4.59, 7.57, 6.77], [1.1, 7.57, 6.77], [0.0, 2.43, 7.01], [5.7, 6.14, 8.97], [2.85, 1.05, 8.9], [3.98, 3.79, 8.85], [1.73, 3.79, 8.86], [0.0, 2.62, 10.97], [4.56, 0.0, 11.12], [1.15, 0.0, 11.12], [2.85, 5.18, 11.28], [2.85, 1.36, 13.16], [4.56, 3.81, 13.32], [1.15, 3.81, 13.32], [0.0, 6.45, 13.48], [0.0, 2.35, 15.52], [2.85, 4.9, 15.52], [3.97, 7.63, 15.52], [1.73, 7.63, 15.52], [0.0, 6.45, 17.55], [4.56, 3.81, 17.72], [1.15, 3.81, 17.72], [2.85, 1.36, 17.88], [2.85, 5.18, 19.76], [4.56, 7.63, 19.92], [1.15, 7.63, 19.92], [0.0, 2.64, 20.09], [0.0, 6.16, 22.12], [2.85, 1.09, 22.12], [3.97, 3.81, 22.12], [1.73, 3.81, 22.12], [0.0, 2.64, 24.16], [4.56, 0.0, 24.32], [1.15, 0.0, 24.32], [2.85, 5.18, 24.48], [2.85, 1.4, 26.29], [4.55, 3.77, 26.61], [1.15, 3.77, 26.6], [5.7, 6.39, 26.59], [5.7, 2.36, 28.95], [2.85, 4.89, 28.78], [3.97, 7.61, 28.5], [1.73, 7.62, 28.5], [5.7, 6.5, 30.4], [4.55, 3.94, 31.18], [1.14, 3.94, 31.18], [2.85, 0.38, 31.08], [5.69, 0.14, 45.1], [2.84, 0.14, 45.09], [1.42, 2.05, 43.87], [4.27, 2.05, 43.86], [2.84, 0.14, 42.39], [5.7, 0.14, 42.46], [4.28, 2.05, 41.03], [1.41, 2.05, 41.03], [5.69, 0.14, 39.62], [2.84, 0.14, 39.62], [1.42, 2.05, 38.23], [4.27, 2.05, 38.23], [2.84, 0.15, 36.82], [5.69, 0.14, 36.81], [4.29, 2.03, 35.45], [1.4, 2.03, 35.44], [5.69, 0.13, 33.92], [2.84, 0.17, 33.99], [1.42, 2.16, 32.66], [4.27, 2.16, 32.66], [5.69, 3.96, 45.1], [2.84, 3.95, 45.09], [1.42, 5.86, 43.87], [4.27, 5.86, 43.86], [2.84, 3.96, 42.39], [5.7, 3.96, 42.46], [4.28, 5.86, 41.03], [1.41, 5.86, 41.03], [5.69, 3.96, 39.62], [2.84, 3.96, 39.62], [1.42, 5.86, 38.23], [4.27, 5.86, 38.23], [2.84, 3.96, 36.83], [5.69, 3.96, 36.84], [4.27, 5.89, 35.44], [1.41, 5.89, 35.44], [5.69, 3.98, 34.1], [2.84, 3.93, 34.12], [1.51, 5.76, 32.67], [4.18, 5.76, 32.67]], "relaxed_positions_A": [[2.85, 5.47, 6.74], [4.59, 7.57, 6.77], [1.1, 7.57, 6.77], [0.0, 2.43, 7.01], [5.7, 6.14, 8.97], [2.85, 1.05, 8.9], [3.98, 3.79, 8.85], [1.73, 3.79, 8.86], [0.0, 2.62, 10.97], [4.56, 0.0, 11.12], [1.15, 0.0, 11.12], [2.85, 5.18, 11.28], [2.85, 1.36, 13.16], [4.56, 3.81, 13.32], [1.15, 3.81, 13.32], [0.0, 6.45, 13.48], [0.0, 2.35, 15.52], [2.85, 4.9, 15.52], [3.97, 7.63, 15.52], [1.73, 7.63, 15.52], [0.0, 6.45, 17.55], [4.56, 3.81, 17.72], [1.15, 3.81, 17.72], [2.85, 1.36, 17.88], [2.85, 5.18, 19.76], [4.56, 7.63, 19.92], [1.15, 7.63, 19.92], [0.0, 2.64, 20.09], [0.0, 6.16, 22.12], [2.85, 1.09, 22.12], [3.97, 3.81, 22.12], [1.73, 3.81, 22.12], [0.0, 2.64, 24.16], [4.56, 0.0, 24.32], [1.15, 0.0, 24.32], [2.85, 5.18, 24.48], [2.85, 1.4, 26.3], [4.56, 3.77, 26.61], [1.14, 3.77, 26.61], [5.7, 6.4, 26.61], [5.7, 2.34, 28.98], [2.85, 4.87, 28.8], [3.96, 7.6, 28.51], [1.74, 7.6, 28.51], [5.7, 6.51, 30.4], [4.55, 3.96, 31.22], [1.14, 3.96, 31.22], [2.85, 0.39, 31.09], [5.7, 0.15, 45.09], [2.85, 0.14, 45.08], [1.42, 2.05, 43.86], [4.27, 2.05, 43.85], [2.84, 0.15, 42.38], [5.7, 0.15, 42.45], [4.28, 2.05, 41.02], [1.41, 2.05, 41.02], [5.7, 0.15, 39.62], [2.84, 0.15, 39.61], [1.42, 2.05, 38.22], [4.27, 2.05, 38.22], [2.85, 0.15, 36.84], [5.7, 0.15, 36.8], [4.29, 2.03, 35.43], [1.4, 2.03, 35.43], [5.7, 0.14, 33.9], [2.85, 0.17, 34.03], [1.42, 2.19, 32.66], [4.27, 2.19, 32.66], [5.7, 3.96, 45.09], [2.85, 3.96, 45.08], [1.42, 5.86, 43.86], [4.27, 5.86, 43.85], [2.84, 3.96, 42.38], [5.7, 3.96, 42.45], [4.28, 5.87, 41.02], [1.41, 5.87, 41.02], [5.7, 3.96, 39.62], [2.84, 3.96, 39.61], [1.42, 5.87, 38.22], [4.27, 5.87, 38.22], [2.85, 3.96, 36.83], [5.7, 3.97, 36.84], [4.28, 5.89, 35.42], [1.41, 5.89, 35.42], [5.7, 3.98, 34.11], [2.85, 3.92, 34.12], [1.53, 5.77, 32.68], [4.16, 5.76, 32.68]], "largest_force_eV_per_A": 0.02}, "notes_on_the_results": {"warnings": ["The slab of CaP carries a field, by which its levels are put 0.17 eV higher at the interface than in its middle. The values are less sure for that.", "Alone, the slab of CaP has states deep in its gap, as a face that isn't fully reconstructed does. Its bare levels, the dipole and the work may therefore be far from a real surface's, and so may the line-up where the crystals hardly bond.", "The crystals have begun to react or mix, and the values include that. These atoms have lost at least half of their shortest bonds to their own crystal, and are bonded to the other: 1 Ca of CaP (from P to Ir)."]}, "run_times": ["structure search with the learned potential PET-MAD and D3 (88 atoms): 177 s on 16 vCPUs (AMD EPYC).", "r²SCAN+rVV10 potentials and edges of a bulk crystal in our DFT code (12 atoms): 6 s on 16 vCPUs (AMD EPYC).", "HSE06 band edges of a bulk crystal in our DFT code (12 atoms): 13 s on 16 vCPUs (AMD EPYC).", "r²SCAN+rVV10 relaxation of a slab in our DFT code, 6 runs (40 to 88 atoms): 35 to 1,021 s each on 16 vCPUs (AMD EPYC, Intel Xeon).", "r²SCAN+rVV10 single point of a slab in our DFT code, 5 runs (40 to 88 atoms): 49 to 281 s each on 16 vCPUs (AMD EPYC, Intel Xeon)."]}